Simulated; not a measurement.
{"material": "R-3c Ga₂O₃(10-11) on Pnma SrCaSi(100)", "family": "junctions of semiconductors and insulators", "design": {"substrate": "SrCaSi", "film": "Ga2O3 R-3c", "fit": 1}, "method": "One abrupt interface between two stoichiometric slabs in vacuum, at 0 K, with the film strained to the substrate. Indices are on the axes of each space group's standard setting. Each crystal was relaxed beforehand in r²SCAN+rVV10 in VASP. The learned potential PET-MAD ranked its faces and endings, and with D3 chose the arrangement, and but for magnetic metals and some other magnets set the film's thinning and inner displacements and each slab's far face, which DFT holds as they are. r²SCAN+rVV10 in our DFT code (PAW, 480 eV, dipole correction) relaxed up to 6 Å on each side of the interface, and the same atoms of each slab alone, for up to three pairs of endings. The values are those of the pair with the highest work of separation less the cost of its two cuts, which is the potential's less what the bare slabs gain in DFT. Band edges are those of the unstrained bulk crystals in HSE06, plus any spin–orbit shift from r²SCAN in VASP, lined up by the atoms' potentials in each slab's middle, and followed to the interface along any field there.", "check_against_measurements": {"summary": "The valence offsets were compared with published measurements on 103 pairs, whatever face was measured, and the conduction offsets on 40, many of them derived from measured gaps. They were 0.91 and 0.93 eV off (root mean square). Half of the valence offsets were within 0.38 eV, but 19 missed by over 1 eV, and the worst by 3.9 eV. Sorted afterwards, those with a face that is said to be made neutral by a partly filled plane, or with a warning of a field, did no better than predicting no change, and those with a gap of over 6 eV were about 1.2 eV off. The work and the dipole are unchecked. About a fifth of the library was added after this comparison: most of its magnets, ordered alloys and semimetals, every crystal of over 24 atoms, and those with Pr, Nd or a noble gas.", "properties": {"valence offset": {"bar": "missed, with a mean error in a change of 0.92 eV, against a bar of 0.35 and 1.76 for predicting no change", "least_change_taken_as_resolved": "0.95 eV"}, "conduction offset": {"bar": "missed, with a mean error in a change of 0.70 eV, against a bar of 0.35 and 1.42 for predicting no change", "least_change_taken_as_resolved": "0.95 eV"}}}, "known_limit": "Our DFT code often warns that a k-mesh, which is shifted off Γ, lacks the crystal's symmetry. For 107 bulk crystals with that warning, the HSE06 gaps were within 0.1 eV of VASP's. Its effect on the slabs is untested.", "warnings": ["Nothing tests how far the two crystals would react in time, or whether this interface could be grown. Other faces, endings or oxygen contents can give very different values."], "substrate": {"formula": "SrCaSi", "space_group": "Pnma", "lattice_lengths_A": [8.066, 4.911, 9.105], "face": "(100)", "cells_in_the_ending": 1, "outer_planes_before_relaxing": "Sr, Ca at 1.0 Å, Si₂ at 1.8 Å, Ca at 2.7 Å", "on_the_relaxed_bare_face": "each element's outermost atom lies at a depth of 0.0 Å for Sr, 0.6 Å for Ca and 1.3 Å for Si", "hse06_gap_eV": 0.84, "r2scan_rvv10_gap_without_spin_orbit_coupling_eV": 0.67, "spin_orbit_coupling_included": true, "bare_ionisation_energy_eV": 2.45, "bare_electron_affinity_eV": 1.61}, "film": {"formula": "Ga2O3", "space_group": "R-3c", "lattice_lengths_A": [4.985, 4.985, 13.421], "face": "(10-11)", "cells_in_the_ending": 1, "outer_planes_before_relaxing": "O, Ga at 0.4 Å, O at 0.8 Å, Ga at 1.2 Å", "on_the_relaxed_bare_face": "each element's outermost atom lies at a depth of 0.0 Å for O and 0.7 Å for Ga", "note": "The lattice lengths are the unstrained crystal's, and the bare levels the strained film's.", "hse06_gap_eV": 4.63, "r2scan_rvv10_gap_without_spin_orbit_coupling_eV": 3.53, "spin_orbit_coupling_included": true, "bare_ionisation_energy_eV": 9.11, "bare_electron_affinity_eV": 4.48}, "fit": "2 cells of Ga₂O₃(10-11) on 1 of SrCaSi(100), with [1-210] along [010], in 44.7 Å² and 126 atoms; the film is strained by −1.5% and −3.1% in the plane and +1.9% along its normal", "values": {"valence_offset_eV": -3.83, "conduction_offset_eV": -0.04, "work_of_separation_J_per_m2": 2.31, "shortest_distance_across_A": 2.18, "interface_dipole_eV": 2.83, "alignment": "between types I and II, as the two conduction edges are nearly level"}, "standard_errors": {}, "definitions": {"valence_offset_eV": "The film's valence edge less the substrate's.", "conduction_offset_eV": "The film's conduction edge less the substrate's.", "work_of_separation_J_per_m2": "The energy to part the interface into two relaxed slabs, with the film still strained.", "shortest_distance_across_A": "The shortest distance between an atom of the substrate and one of the film.", "interface_dipole_eV": "How far joining raises the film's levels against the substrate's, from where a common vacuum level puts them."}, "search": ["the learned potential PET-MAD, with D3's dispersion, relaxed 32 placings, and has a work of separation of 2.44 J/m² for this one", "SrCaSi ends, before relaxing and in one cell of its face, in Sr, Ca at 1.0 Å, Si₂ at 1.8 Å, Ca at 2.7 Å", "Ga₂O₃ ends, before relaxing and in one cell of its face, in O, Ga at 0.4 Å, O at 0.8 Å, Ga at 1.2 Å"], "other_endings": [], "bonding": "shortest distance across 2.18 Å (O–Ca, the film's atom first); contacts within 1.17 times their covalent radii and 0.7 Å of both atoms' shortest: O–Ca 6.7 per nm² at 2.18–2.63 Å, O–Sr 8.9 per nm² at 2.31–2.74 Å, Ga–Si 4.5 per nm² at 2.45–2.63 Å", "structure": {"cell_A": [[4.911, 0.0, 0.0], [0.0, 9.105, 0.0], [0.0, 0.0, 56.0]], "symbols": "Sr Ca Si Si Ca Sr Sr Ca Si Si Ca Sr Sr Ca Si Si Ca Sr Sr Ca Si Si Ca Sr Sr Ca Si Si Ca Sr Sr Ca Si Si Ca Sr O Ga O Ga O O Ga O Ga O O Ga O Ga O O Ga O Ga O O Ga O Ga O O Ga O Ga O O Ga O Ga O O Ga O Ga O O Ga O Ga O O Ga O Ga O O Ga O Ga O O Ga O Ga O O Ga O Ga O O Ga O Ga O O Ga O Ga O O Ga O Ga O O Ga O Ga O O Ga O Ga O", "substrate_atoms": 36, "positions_from_the_learned_potential_A": [[1.23, 7.4, 6.78], [1.22, 3.65, 7.41], [3.68, 5.57, 8.02], [1.23, 0.95, 8.6], [3.68, 8.55, 9.18], [3.68, 2.92, 10.13], [1.23, 6.2, 10.51], [1.23, 0.66, 11.59], [3.68, 8.14, 12.22], [1.23, 3.59, 12.49], [3.68, 5.23, 13.18], [3.68, 1.63, 14.2], [1.23, 7.47, 14.55], [1.23, 3.88, 15.57], [3.68, 5.52, 16.25], [1.23, 0.97, 16.53], [3.68, 8.43, 17.22], [3.68, 2.92, 18.23], [1.23, 6.19, 18.58], [1.23, 0.67, 19.6], [3.68, 8.14, 20.29], [1.23, 3.59, 20.56], [3.68, 5.23, 21.25], [3.68, 1.63, 22.27], [1.23, 7.47, 22.61], [1.23, 3.88, 23.63], [3.68, 5.52, 24.32], [1.23, 0.97, 24.59], [3.69, 8.5, 25.34], [3.7, 2.81, 26.29], [1.31, 6.23, 26.51], [1.15, 0.37, 28.35], [3.59, 8.13, 28.22], [1.31, 3.65, 28.41], [4.01, 5.54, 29.2], [3.49, 2.01, 30.01], [1.66, 1.05, 49.22], [3.18, 1.6, 48.49], [4.44, 2.92, 48.36], [3.42, 4.47, 47.97], [1.61, 4.71, 47.68], [2.38, 2.36, 46.89], [0.7, 3.13, 46.77], [4.2, 4.46, 46.2], [3.14, 1.25, 45.62], [4.88, 1.93, 45.41], [1.46, 4.1, 44.94], [3.17, 4.79, 44.57], [2.17, 1.56, 44.06], [0.7, 2.9, 43.66], [3.9, 3.6, 43.28], [4.86, 1.18, 42.84], [3.14, 1.89, 42.46], [1.66, 3.21, 42.01], [3.14, 4.54, 41.57], [4.86, 5.24, 41.18], [3.9, 2.82, 40.75], [0.7, 3.53, 40.36], [2.19, 4.85, 39.92], [3.16, 1.62, 39.48], [1.44, 2.32, 39.09], [4.86, 4.46, 38.66], [3.14, 5.16, 38.27], [4.11, 1.93, 37.83], [0.69, 3.26, 37.38], [2.4, 3.96, 37.0], [1.44, 1.54, 36.56], [3.16, 2.24, 36.21], [4.64, 3.57, 35.75], [3.13, 4.89, 35.34], [3.88, 1.02, 34.9], [2.38, 3.24, 34.5], [0.66, 3.9, 34.11], [4.16, 5.25, 33.72], [3.14, 2.03, 33.27], [4.82, 2.66, 32.92], [1.49, 5.01, 32.26], [0.82, 1.02, 32.09], [2.03, 2.48, 31.73], [1.01, 3.87, 30.86], [4.0, 4.18, 30.9], [4.11, 5.6, 49.22], [0.72, 6.15, 48.49], [1.99, 7.47, 48.36], [0.97, 9.02, 47.97], [4.06, 0.15, 47.68], [4.84, 6.91, 46.89], [3.15, 7.69, 46.77], [1.75, 9.02, 46.2], [0.69, 5.8, 45.62], [2.43, 6.48, 45.41], [3.91, 8.65, 44.94], [0.71, 0.24, 44.57], [4.62, 6.12, 44.06], [3.16, 7.45, 43.66], [1.44, 8.16, 43.28], [2.4, 5.74, 42.84], [0.69, 6.44, 42.46], [4.11, 7.77, 42.01], [0.69, 9.09, 41.57], [2.4, 0.69, 41.18], [1.44, 7.38, 40.75], [3.16, 8.08, 40.36], [4.64, 0.3, 39.92], [0.7, 6.17, 39.48], [3.9, 6.87, 39.09], [2.4, 9.01, 38.66], [0.69, 0.61, 38.27], [1.66, 6.48, 37.83], [3.14, 7.81, 37.38], [4.86, 8.51, 37.0], [3.9, 6.09, 36.56], [0.71, 6.77, 36.19], [2.16, 8.1, 35.72], [0.67, 0.33, 35.32], [1.46, 5.65, 34.84], [4.83, 7.79, 34.34], [3.08, 8.41, 34.09], [1.71, 0.67, 33.69], [0.67, 6.62, 33.05], [2.35, 7.39, 32.64], [3.94, 0.45, 32.01], [3.29, 5.42, 32.13], [4.44, 6.75, 31.39], [3.15, 8.19, 30.9], [1.53, 0.17, 30.57]], "relaxed_positions_A": [[1.23, 7.4, 6.78], [1.22, 3.65, 7.41], [3.68, 5.57, 8.02], [1.23, 0.95, 8.6], [3.68, 8.55, 9.18], [3.68, 2.92, 10.13], [1.23, 6.2, 10.51], [1.23, 0.66, 11.59], [3.68, 8.14, 12.22], [1.23, 3.59, 12.49], [3.68, 5.23, 13.18], [3.68, 1.63, 14.2], [1.23, 7.47, 14.55], [1.23, 3.88, 15.57], [3.68, 5.52, 16.25], [1.23, 0.97, 16.53], [3.68, 8.43, 17.22], [3.68, 2.92, 18.23], [1.23, 6.19, 18.58], [1.23, 0.67, 19.6], [3.68, 8.14, 20.29], [1.23, 3.59, 20.56], [3.68, 5.23, 21.25], [3.68, 1.63, 22.27], [1.23, 7.47, 22.61], [1.23, 3.88, 23.63], [3.68, 5.52, 24.32], [1.23, 0.97, 24.59], [3.68, 8.48, 25.33], [3.69, 2.79, 26.25], [1.3, 6.23, 26.52], [1.15, 0.39, 28.32], [3.59, 8.13, 28.24], [1.28, 3.62, 28.41], [3.94, 5.49, 29.16], [3.49, 2.02, 29.97], [1.67, 1.04, 49.21], [3.19, 1.59, 48.48], [4.46, 2.91, 48.35], [3.43, 4.46, 47.96], [1.62, 4.7, 47.66], [2.4, 2.35, 46.88], [0.71, 3.13, 46.76], [4.21, 4.46, 46.19], [3.16, 1.24, 45.61], [4.9, 1.93, 45.4], [1.47, 4.09, 44.92], [3.18, 4.78, 44.56], [2.18, 1.56, 44.04], [0.72, 2.89, 43.65], [3.91, 3.6, 43.26], [4.87, 1.18, 42.83], [3.15, 1.88, 42.45], [1.67, 3.21, 42.0], [3.16, 4.53, 41.56], [4.87, 5.23, 41.17], [3.91, 2.82, 40.74], [0.72, 3.52, 40.35], [2.2, 4.84, 39.91], [3.17, 1.61, 39.46], [1.46, 2.32, 39.08], [4.87, 4.45, 38.64], [3.15, 5.15, 38.26], [4.13, 1.93, 37.81], [0.7, 3.25, 37.37], [2.42, 3.95, 36.98], [1.46, 1.54, 36.55], [3.18, 2.24, 36.17], [4.66, 3.56, 35.74], [3.15, 4.88, 35.32], [3.9, 1.0, 34.9], [2.4, 3.21, 34.5], [0.69, 3.91, 34.07], [4.17, 5.24, 33.72], [3.16, 2.03, 33.24], [4.85, 2.64, 32.93], [1.49, 4.97, 32.3], [0.83, 1.01, 32.07], [2.06, 2.47, 31.73], [1.02, 3.88, 30.84], [4.0, 4.2, 30.91], [4.13, 5.59, 49.21], [0.74, 6.15, 48.48], [2.0, 7.46, 48.35], [0.98, 9.02, 47.96], [4.08, 0.15, 47.66], [4.85, 6.9, 46.88], [3.17, 7.68, 46.76], [1.76, 9.01, 46.19], [0.7, 5.79, 45.61], [2.44, 6.48, 45.4], [3.93, 8.65, 44.92], [0.72, 0.23, 44.56], [4.64, 6.11, 44.04], [3.17, 7.45, 43.65], [1.46, 8.15, 43.26], [2.42, 5.73, 42.83], [0.7, 6.44, 42.45], [4.13, 7.76, 42.0], [0.7, 9.08, 41.56], [2.42, 0.68, 41.17], [1.46, 7.37, 40.74], [3.17, 8.07, 40.35], [4.66, 0.29, 39.91], [0.72, 6.17, 39.46], [3.91, 6.87, 39.08], [2.42, 9.0, 38.64], [0.7, 0.6, 38.26], [1.67, 6.48, 37.81], [3.16, 7.8, 37.37], [4.87, 8.5, 36.98], [3.91, 6.09, 36.55], [0.72, 6.77, 36.14], [2.18, 8.09, 35.71], [0.7, 0.33, 35.29], [1.48, 5.62, 34.86], [4.85, 7.77, 34.35], [3.11, 8.41, 34.05], [1.72, 0.64, 33.68], [0.67, 6.63, 33.0], [2.37, 7.35, 32.65], [3.95, 0.42, 32.04], [3.28, 5.43, 32.13], [4.47, 6.76, 31.4], [3.19, 8.19, 30.83], [1.55, 0.17, 30.55]], "largest_force_eV_per_A": 0.029}, "run_times": ["structure search with the learned potential PET-MAD and D3 (126 atoms): 567 s on 16 vCPUs (AMD EPYC).", "r²SCAN+rVV10 potentials and edges of a bulk crystal in our DFT code, 2 runs (10 to 12 atoms): 5 to 6 s each on 16 vCPUs (AMD EPYC).", "HSE06 band edges of a bulk crystal in our DFT code, 2 runs (10 to 12 atoms): 7 to 9 s each on 16 vCPUs (AMD EPYC).", "r²SCAN+rVV10 relaxation of a slab in our DFT code, 3 runs (36 to 126 atoms): 53 to 495 s each on 16 vCPUs (Intel Xeon).", "r²SCAN+rVV10 single point of a slab in our DFT code, 3 runs (36 to 126 atoms): 24 to 147 s each on 16 vCPUs (AMD EPYC, Intel Xeon)."]}